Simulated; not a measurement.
{"material": "amorphous As₄₈Si₁₀Te₄₂", "family": "chalcogenide glasses", "design": {"Ge": 0, "As": 48, "Sb": 0, "Si": 10, "Ga": 0, "chalcogens": {"Te": 100}}, "nominal_atomic_percent": {"As": 48, "Si": 10, "Te": 42.0}, "method": "One small cell of this glass, which a learned potential quenched from the melt. r²SCAN-D3 in the DFT code relaxed the atoms without spin, in a cell whose volume the potential had set, and HSE06 was run on the result. A gap lies between a cell's highest filled and lowest empty levels at Γ. The gap without tail states leaves about four orbitals per hundred atoms out of each band. The formation energy is from the elements' crystals, with no correction. The quench is many orders of magnitude faster than any real melt's, and the glass has no hydrogen or pores, so a deposited film may be denser or lighter. This composition may crystallise or unmix when it is really melted. In tests r²SCAN-D3 lowered the potential's resting cells by 20 to 75 meV/atom, so the potential's structures are approximate.", "check_against_measurements": "None of these values has been checked against measurements.", "atoms_in_the_cell": {"As": 38, "Si": 8, "Te": 33}, "shows_crystalline_order": false, "formation_energy_ev_per_atom": 0.101, "r2scan_gap_ev": 0.242, "r2scan_gap_without_tail_states_ev": 1.101, "hse06_gap_ev": 0.316, "hse06_gap_without_tail_states_ev": 1.436, "relaxation": {"converged": true, "steps": 12, "energy_change_ev": -1.783, "largest_force_left_ev_per_angstrom": 0.046}, "structure_from_the_learned_potential": {"cubic_cell_side_angstrom": 13.509, "positions_angstrom": {"As": [[11.876, 9.061, 11.027], [8.199, 10.618, 10.153], [9.196, 4.279, 8.547], [4.474, 1.104, 11.824], [8.548, 3.785, 13.049], [12.185, 9.879, 6.739], [2.581, 4.236, 4.853], [10.176, 2.156, 0.492], [4.36, 3.881, 3.166], [9.489, 0.38, 8.664], [5.226, 8.209, 12.573], [2.286, 9.537, 10.881], [9.413, 5.341, 2.217], [5.837, 12.48, 7.207], [6.193, 5.414, 6.176], [12.037, 11.201, 9.695], [12.708, 5.427, 4.64], [2.189, 11.249, 2.595], [12.762, 9.199, 4.392], [10.988, 11.921, 5.875], [3.019, 7.008, 7.726], [4.12, 3.459, 11.081], [8.066, 8.657, 1.857], [4.773, 9.556, 10.521], [4.149, 12.087, 5.337], [9.95, 12.343, 10.562], [7.531, 13.321, 5.603], [1.713, 5.992, 9.586], [10.083, 2.392, 9.954], [1.92, 0.266, 2.724], [6.859, 3.972, 9.5], [12.738, 12.9, 4.401], [2.253, 11.859, 11.802], [0.923, 4.195, 8.051], [3.746, 2.932, 8.015], [10.125, 5.342, 11.854], [6.085, 2.064, 8.175], [6.189, 1.549, 4.401]], "Si": [[3.921, 4.973, 6.741], [7.277, 11.667, 3.901], [11.217, 3.79, 1.891], [8.005, 2.583, 11.077], [10.591, 6.457, 0.415], [6.748, 3.079, 6.137], [9.732, 8.786, 9.977], [0.741, 11.045, 4.498]], "Te": [[5.18, 7.344, 9.149], [0.111, 0.89, 0.896], [0.284, 10.351, 1.052], [11.849, 12.397, 1.921], [4.118, 0.808, 1.49], [10.058, 8.339, 7.457], [9.246, 3.166, 6.173], [2.075, 11.078, 6.651], [1.613, 3.208, 11.965], [9.232, 10.121, 3.806], [12.149, 5.233, 7.23], [3.407, 13.197, 9.86], [13.263, 12.688, 11.485], [12.268, 2.825, 3.935], [2.947, 4.906, 1.166], [5.904, 5.938, 3.638], [2.674, 8.508, 13.276], [8.371, 1.85, 2.726], [2.802, 1.78, 5.813], [5.345, 10.044, 4.265], [5.257, 4.614, 13.167], [11.901, 0.284, 7.583], [8.262, 6.966, 11.0], [6.995, 0.335, 11.504], [0.186, 2.307, 9.745], [7.484, 12.883, 1.664], [12.887, 5.467, 0.858], [13.178, 7.626, 9.155], [6.438, 10.175, 0.413], [7.616, 10.485, 7.557], [10.4, 6.682, 4.218], [1.214, 7.513, 4.615], [10.312, 8.944, 0.46]]}}, "structure_relaxed_by_dft": {"cubic_cell_side_angstrom": 13.509, "positions_angstrom": {"As": [[11.766, 9.027, 10.775], [8.055, 10.513, 9.883], [9.412, 4.129, 8.521], [4.619, 0.806, 12.157], [8.805, 3.761, 12.923], [11.908, 9.832, 6.836], [2.61, 4.398, 5.036], [10.51, 2.153, 0.188], [4.459, 4.172, 3.384], [9.462, 0.313, 8.505], [5.059, 8.383, 12.767], [2.025, 9.602, 10.95], [9.505, 5.298, 2.068], [5.777, 12.509, 7.282], [6.227, 5.465, 6.417], [12.059, 11.132, 9.516], [13.06, 5.303, 4.356], [1.983, 11.07, 2.585], [12.899, 8.987, 4.658], [10.83, 11.876, 5.786], [3.169, 7.223, 7.771], [4.438, 3.153, 11.345], [8.063, 8.617, 1.683], [4.551, 9.617, 10.657], [4.1, 12.331, 5.454], [9.898, 12.129, 10.303], [7.396, 13.339, 5.6], [1.601, 6.458, 9.581], [10.257, 2.168, 9.905], [1.77, 0.089, 2.706], [7.051, 3.974, 9.434], [12.56, 12.8, 4.317], [1.981, 11.885, 11.969], [1.147, 4.498, 8.147], [3.83, 2.942, 8.229], [10.318, 5.357, 11.726], [6.154, 2.097, 8.102], [6.165, 1.649, 4.376]], "Si": [[3.931, 5.038, 6.958], [7.132, 11.74, 3.824], [11.361, 3.809, 1.587], [8.183, 2.55, 10.99], [10.708, 6.434, 0.322], [6.832, 3.166, 6.114], [9.617, 8.693, 9.74], [0.629, 10.999, 4.526]], "Te": [[5.031, 7.218, 9.695], [0.019, 0.594, 0.792], [0.055, 10.074, 1.129], [11.654, 12.285, 1.857], [4.034, 0.76, 1.865], [9.882, 8.116, 7.247], [9.316, 3.061, 6.123], [1.944, 11.412, 6.675], [1.893, 3.576, 12.065], [9.002, 10.003, 3.739], [12.38, 4.865, 6.896], [3.408, 13.102, 10.136], [13.047, 12.735, 11.458], [12.371, 2.823, 3.627], [3.347, 5.347, 1.31], [5.644, 6.407, 4.077], [2.359, 8.387, 13.287], [8.346, 1.902, 2.833], [2.629, 1.929, 6.119], [5.133, 10.244, 4.144], [5.521, 4.478, 13.344], [11.811, 0.215, 7.384], [8.304, 6.85, 10.908], [7.167, 0.327, 11.539], [0.443, 2.677, 9.949], [7.468, 13.046, 1.631], [13.055, 5.612, 0.737], [12.72, 7.323, 8.931], [6.596, 10.283, 0.227], [7.295, 10.305, 7.331], [10.645, 6.482, 4.095], [1.621, 7.737, 5.146], [10.21, 8.921, 0.191]]}}, "run_times": ["a learned potential's quench at 0.5 K/ps in LAMMPS, 4 melts to a run, 4 runs (400 atoms): 5,954 to 6,341 s each on 4 vCPUs (AMD EPYC).", "a learned potential's quench of 6 small cells in LAMMPS (79 atoms): 211 s on 4 vCPUs (AMD EPYC).", "r²SCAN-D3 relaxation, 6 runs (79 to 80 atoms): 232 to 678 s each on 16 vCPUs (Intel Xeon).", "r²SCAN-D3 single point, 6 runs (79 to 80 atoms): 11 to 27 s each on 16 vCPUs (AMD EPYC, Intel Xeon).", "HSE06 single point, 6 runs (79 to 80 atoms): 32 to 94 s each on 16 vCPUs (AMD EPYC, Intel Xeon)."]}